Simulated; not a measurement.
{"formula": "SrLaPt2", "space_group": "P2_1/m", "property": "plasma frequency and Fermi velocity", "method": {"name": "r²SCAN", "program": "The DFT code and BoltzTraP2 26.3.1", "known_error": "In our tests on 28 metals, its plasma frequencies missed the measured ones by 13% in the median and were mostly too high, most of all in the magnets Fe and FeSn, at 1.7 and 2.6 times the measured."}, "notes": ["BoltzTraP2 interpolated the bands from 2050 irreducible k-points. The sums over the Fermi surface are at 300 K, without spin–orbit coupling. The plasma frequency is Drude's, unscreened. All electrons are taken to have one mean free path λ, which isn't calculated. Correlations that make electrons heavier are left out."], "caution": "The crystal's structure or ground state is in some doubt; see the notes after the results.", "values": {"plasma_frequency_eV": 3.62, "rms_fermi_velocity_1e5_m_per_s": 5.2, "resistivity_times_mean_free_path_1e-16_ohm_m2": 21.0, "lowest_plasma_frequency_eV": 3.36, "highest_plasma_frequency_eV": 3.83, "resistivity_times_mean_free_path_along_best_axis_1e-16_ohm_m2": 19.4, "resistivity_times_mean_free_path_along_worst_axis_1e-16_ohm_m2": 24.1}, "structure": {"cell": {"a": 6.021, "b": 4.454, "c": 8.235, "beta": 110.01}, "sites": [["Sr", "2e", 0.2279, 0.25, 0.4344], ["La", "2e", 0.2174, 0.25, 0.9273], ["Pt", "2e", 0.6543, 0.25, 0.2688], ["Pt", "2e", 0.6799, 0.25, 0.8116]], "relaxed_in": "r²SCAN", "starting_structure": "a guess, made by putting other elements into another crystal's structure, and relaxing or resizing it with learned potentials"}, "ground_state": {"method": "r²SCAN", "program": "dft", "energy_above_hull_meV_per_atom": 0, "magnetic_order": "none"}, "notes_on_the_results": {"notes": ["The plasma frequency is 3.83 eV along b, 3.65 along [10−1] and 3.36 at 20° from [101], with a root mean square of 3.62. On their own k-mesh, these sums have 0.48 states per eV and atom at the Fermi level.", "The resistivity times λ is 19.4 × 10⁻¹⁶ Ω m² along b, 20.2 at 5° from [10−1] and 24.1 at 24° from [101], with a harmonic mean of 21.0.", "The remaining notes are on the crystal's structure and ground state.", "Learned potentials relaxed some other structures of this formula and put them higher, and DFT didn't calculate them, so one may still be lower."]}, "run_times": {"this_property": ["r²SCAN single point with band energies, 8 runs (8 atoms, 240 k-points): from 8 s (bands at 104 k-points) to 43 s (bands at 1,025 k-points) on 16 vCPUs, summing to 3.3 min.", "BoltzTraP2, band interpolation and Boltzmann transport, 4 runs (8 atoms, 4 bands): from 4 s (104 irreducible k-points) to 20 s (2,050 irreducible k-points) on 4 vCPUs (AMD EPYC), summing to 32 s.", "Together these used 55 vCPU-minutes."]}}